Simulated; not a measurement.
{"material": "P4₂/mnm PbO₂(100) on P4bm Ba₂TiSi₂O₈(100)", "family": "junctions of semiconductors and insulators", "design": {"substrate": "Ba2TiSi2O8", "film": "PbO2", "fit": 1}, "method": "Our DFT code. r²SCAN+rVV10 with PAW at 480 eV and a dipole correction, on two stoichiometric slabs that meet at one interface, in vacuum. A metal's slab is about 12 Å thick, and another's about 18 to 22 Å, or less in the densest crystals. The learned potential PET-MAD, with D3, thins the strained film, relaxes each slab's far face, and searches the placings of a few stored endings. It moves a magnetic metal, and some other magnets, only as a whole, and those thin as a usual metal does. For up to three pairs of endings, DFT then relaxes up to 6 Å on each side of the interface, with the rest of the film rigid, and the same atoms of each slab alone. The values are those of the pair with the highest work of separation less the cost of its two cuts, which is the potential's less what the bare slabs gain in DFT. Band edges are the unstrained bulk crystals' in HSE06, plus spin–orbit shifts from r²SCAN in VASP where an element is as heavy as Cu (in a magnet, only with Se, Br, Te or I). They are lined up by the atoms' potentials in each slab's middle, and followed to the interface along any field there. Where a metal's carriers enter r²SCAN's own bands, they are read just behind the relaxed atoms. The crystals were relaxed once beforehand in VASP's r²SCAN+rVV10, and PET-MAD ranked their faces.", "check_against_measurements": {"summary": "The valence offsets were compared with published measurements on 103 pairs, whatever face was measured, and the conduction offsets on 40, many of them derived from measured gaps. They were 0.91 and 0.93 eV off (root mean square). Half of the valence offsets were within 0.38 eV, but 19 missed by over 1 eV, and the worst by 3.9 eV. Sorted afterwards, those with a face that is said to be made neutral by a partly filled plane, or with a warning of a field, did no better than predicting no change, and those with a gap of over 6 eV were about 1.2 eV off. The work and the dipole are unchecked. About a fifth of the library was added after this comparison: most of its magnets, ordered alloys and semimetals, every crystal of over 24 atoms, and those with Pr, Nd or a noble gas.", "properties": {"valence offset": {"bar": "missed, with a mean error in a change of 0.92 eV, against a bar of 0.35 and 1.76 for predicting no change", "least_change_taken_as_resolved": "0.95 eV"}, "conduction offset": {"bar": "missed, with a mean error in a change of 0.70 eV, against a bar of 0.35 and 1.42 for predicting no change", "least_change_taken_as_resolved": "0.95 eV"}}}, "no_result": "PbO₂ has no gap in HSE06 with spin–orbit coupling.", "run_times": ["r²SCAN+rVV10 potentials and edges of a bulk crystal in our DFT code, 2 runs (6 to 26 atoms): 10 to 19 s each on 16 vCPUs (AMD EPYC, Intel Xeon).", "HSE06 band edges of a bulk crystal in our DFT code (26 atoms): 10 s on 60 vCPUs (AMD EPYC).", "HSE06 band edges of a bulk crystal in our DFT code (6 atoms): 9 s on 16 vCPUs (AMD EPYC).", "structure search with the learned potential PET-MAD and D3 (265 atoms): 645 s on 16 vCPUs (AMD EPYC)."]}